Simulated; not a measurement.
{"formula": "Cm5O4(SeO3)2Cl3", "space_group": "C2/m", "property": "orbital make-up of the electronic states", "method": {"name": "r²SCAN, with Löwdin's projections of the states", "program": "our DFT code", "known_error": "In our tests on 61 crystals, our DFT code and VASP agreed within 0.05 eV on a centre and 1 point on a share nine times in ten, but another choice of orbitals often changes a share by 10 to 60% of itself, and typically moves a centre by 0.1 eV, or by 0.3 for an early metal's d and 0.7 for a metal's p."}, "notes": ["Our DFT code projects the states on free atoms' orbitals, made orthogonal by Löwdin's method, and our own script averages over energy, so counts and shares are approximate.", "A shell's centre is the mean energy of the middle 80% of its filled states, over all its element's atoms, and its marks are the means around their 10% and 90% points. Its count includes its share of the bonds, so a formally empty shell has one too.", "What a shell has below the lowest energy that is counted, as in the 2s bands of N, O and F, is left out, so its count can be short.", "Energies are from the valence-band top, and states are counted down to −12 eV. A shell may have gaps between its marks, so its centre is a mean and needn't be a level. Weight in a distant band can pull a mark far out, and the centre too.", "In reality the 5f states of Cm are much changed by spin–orbit coupling and by correlation, which are left out, so their figures are only a rough guide.", "The shares of the highest filled and the lowest empty state are means over any states that are degenerate with them. Those within 0.3 eV can differ, since a flatter band nearby can outweigh that state.", "The rest of the states lies in shells that aren't named, such as most elements' outer s, or in no orbital, as between the atoms. Most metals' empty p shells aren't projected on, so their neighbours' counts and shares take in part of that weight.", "The d shell of Cm is wide enough to take in part of the neighbours' states, so its weight in the filled states can be too high.", "These states are calculated without spin–orbit coupling, which would split Se 4p.", "The remaining notes are on the crystal's structure and ground state.", "Nearly all the compounds of Cm from which the hull is built are copies of like elements' compounds, so a missing competing phase is likelier than usual.", "The gap in r²SCAN is typically 20 to 30% too narrow, by our tests.", "With spin–orbit coupling a gap in r²SCAN is usually too narrow, so it needn't be nearer the real one than the gap without.", "r²SCAN can choose the wrong magnetic order, or give one to a crystal that really has none."], "caution": "The crystal's structure or ground state is in some doubt; see the notes after the results.", "structure": {"cell": {"a": 12.607, "b": 5.552, "c": 9.972, "beta": 89.78}, "sites": [["Cm", "2a", 0, 0, 0], ["Cm", "4i", 0.2901, 0, 0.8919], ["Cm", "4i", 0.3955, 0, 0.2411], ["Se", "4i", 0.0876, 0, 0.3148], ["Cl", "2d", 0, 0.5, 0.5], ["Cl", "4i", 0.1661, 0, 0.6463], ["O", "4i", 0.2169, 0, 0.2783], ["O", "8j", 0.0515, 0.2344, 0.2081], ["O", "8j", 0.146, 0.2552, 0.94]], "relaxed_in": "r²SCAN", "starting_structure": "a guess, made by putting other elements into another crystal's structure, with its cell estimated from like compounds, by learned potentials and a fit to DFT's volumes"}, "values": {"filled_shells": {"Cm 6d": {"electrons_per_atom": 1.1, "centre_eV": -3.41, "lower_mark_eV": -5.7, "upper_mark_eV": -1.6}, "Cm 5f": {"electrons_per_atom": 7.1, "centre_eV": -1.34, "lower_mark_eV": -2.7, "upper_mark_eV": -0.7}, "Se 4p": {"electrons_per_atom": 2.0, "centre_eV": -6.18, "lower_mark_eV": -7.1, "upper_mark_eV": -2.5}, "Cl 3p": {"electrons_per_atom": 5.5, "centre_eV": -2.37, "lower_mark_eV": -3.6, "upper_mark_eV": -1.5}, "O 2p": {"electrons_per_atom": 4.8, "centre_eV": -3.4, "lower_mark_eV": -6.4, "upper_mark_eV": -1.4}}, "shares_within_0.3_eV_of_the_valence_band_top_percent": {"Cm 5f": 61, "O 2p": 34, "Cm 6d": 2, "Cl 3p": 1, "Se 4p": 1, "the rest": 3}, "shares_within_0.3_eV_of_the_conduction_band_bottom_percent": {"Cm 5f": 37, "Se 4p": 23, "Cm 6d": 20, "O 2p": 8, "Cl 3p": 1, "the rest": 11}, "shares_of_the_highest_filled_state_percent": {"Cm 5f": 55, "O 2p": 41, "Cm 6d": 1, "the rest": 2}, "shares_of_the_lowest_empty_state_percent": {"Cm 5f": 46, "Cm 6d": 26, "Se 4p": 12, "O 2p": 6, "Cl 3p": 1, "the rest": 9}}, "ground_state": {"method": "r²SCAN", "program": "our DFT code", "energy_above_hull_meV_per_atom": 3, "magnetic_order": "antiferromagnetic", "kind_of_order_is_decided_in_this_method": false}, "notes_on_the_results": {"notes": ["The remaining notes are on the crystal's structure and ground state.", "The magnetic order is undecided, since the lowest states are too close to rank with confidence.", "The gap depends on the order: in r²SCAN and on the same k-points, another state, with a net moment of 7.0 μB per formula unit, has a gap that is 0.15 eV narrower.", "The ground state's band edges weren't searched for again with spin–orbit coupling, so its gap with that may be too wide."]}, "run_times": {"this_property": ["Our DFT code, r²SCAN single point with density of states (40 atoms, 5×5×5 k-mesh, 11×11×11 k-mesh for the density of states, spin-polarised): 16 min on 16 vCPUs (Intel Xeon)."]}}